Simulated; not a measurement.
{"material": "P6₃/mmc Ti₂GaC(0001) on Pnma YScO₃(100)", "family": "metals on semiconductors and insulators", "design": {"substrate": "YScO3", "film": "Ti2GaC", "fit": 1}, "method": "One abrupt interface between two stoichiometric slabs in vacuum, at 0 K, with the film strained to the substrate. Indices are on the axes of each space group's standard setting. Each crystal was relaxed beforehand in r²SCAN+rVV10 in VASP. The learned potential PET-MAD ranked its faces and endings, and with D3 chose the arrangement, and but for magnetic metals and some other magnets set the film's thinning and inner displacements and each slab's far face, which DFT holds as they are. r²SCAN+rVV10 in our DFT code (PAW, 480 eV, dipole correction) relaxed up to 6 Å on each side of the interface, and the same atoms of each slab alone, for up to three pairs of endings. The values are those of the pair with the highest work of separation less the cost of its two cuts, which is the potential's less what the bare slabs gain in DFT. Band edges are those of the unstrained bulk crystals in HSE06, plus any spin–orbit shift from r²SCAN in VASP, lined up by the atoms' potentials in each slab's middle, and followed to the interface along any field there.", "check_against_measurements": {"summary": "The barriers were compared with published measurements on 249 pairs, whatever face was measured and with a pair's two barriers related by its measured gap, and were 0.45 eV off for electrons and 0.53 for holes (root mean square), with the largest misses on wide gaps. Their differences between two substrates under one metal beat predicting none, though for electrons only narrowly without the gaps of over 5 eV, but those between two metals on one substrate didn't: they were 0.44 eV off against 0.38, though 70% of those measured at 0.2 eV or more had the right sign. The works were compared with those of 62 pairs, mostly from liquid drops on ceramics or glass and then raised by 28% (the median by which the solid metals' calculated surface energies exceed their liquids' measured surface tensions), and were 0.76 J/m² too high on average, most of all on nitrides, SiC and diamond, and their differences were worse than predicting none (1.04 against 0.54 J/m²). The dipole is unchecked. Where two metals' barriers were calculated to differ by 0.65 eV or more, the measured difference was typically a third of that, so a ranking of metals is the calculation's, and may not hold in real contacts. The 25 electron barriers that were calculated at 0.6 eV or less, with 1.5 eV or more for holes, were 0.5 eV too low on average. About a fifth of the library was added after this comparison: most of its magnets, ordered alloys and semimetals, every crystal of over 24 atoms, and those with Pr, Nd or a noble gas. Eleven electron barriers with those metals, seven of them Cr's, were then 0.77 eV off, or 0.43 without Cr on BN, which was 2.2 eV too low. Three more were stopped unfinished.", "properties": {"electron barrier": {"bar": "missed, with an error in a change of substrate of 0.63 eV, against a bar of 0.40 and 1.31 for predicting no change", "least_change_taken_as_resolved": "0.65 eV"}, "hole barrier": {"bar": "missed, with an error in a change of substrate of 0.80 eV, against a bar of 0.40 and 1.71 for predicting no change", "least_change_taken_as_resolved": "0.8 eV"}}, "failed": {"a barrier's change between two metals on one substrate": "an error of 0.44 eV, against a bar of 0.40 and 0.38 for predicting no change", "work of separation": "an error in a change of 1.04 J/m², against a bar of 0.45 and 0.54 for predicting no change"}}, "known_limit": "Against measurements of liquid metals on crystals with a gap, this method's works of separation did worse than predicting no change. They are those of ideal, clean faces, and can be many times the measured ones, above all on diamond, SiC and nitrides.", "warnings": ["Nothing tests how far the two crystals would react in time, or whether this interface could be grown. Other faces, endings or oxygen contents can give very different values."], "substrate": {"formula": "YScO3", "space_group": "Pnma", "lattice_lengths_A": [5.715, 7.888, 5.417], "face": "(100)", "cells_in_the_ending": 1, "outer_planes_before_relaxing": "O₂, YO at 0.8 Å, Sc₂ at 1.1 Å, YO at 1.4 Å", "on_the_relaxed_bare_face": "each element's outermost atom lies at a depth of 0.0 Å for O, 0.7 Å for Y and 0.9 Å for Sc", "hse06_gap_eV": 6.3, "r2scan_rvv10_gap_without_spin_orbit_coupling_eV": 5.03, "spin_orbit_coupling_included": true, "bare_ionisation_energy_eV": 7.09, "bare_electron_affinity_eV": 0.79}, "film": {"formula": "Ti2GaC", "space_group": "P6_3/mmc", "lattice_lengths_A": [3.064, 3.064, 13.316], "face": "(0001)", "cells_in_the_ending": 1, "outer_planes_before_relaxing": "Ti, C at 1.1 Å, Ti at 2.3 Å", "on_the_relaxed_bare_face": "each element's outermost atom lies at a depth of 0.0 Å for Ti, 1.1 Å for C and 4.4 Å for Ga", "note": "The lattice lengths are the unstrained crystal's, and the bare levels the strained film's.", "bare_work_function_eV": 4.73}, "fit": "10 cells of Ti₂GaC(0001) on 2 of YScO₃(100), with [1-100] along [001], in 85.5 Å² and 220 atoms; the film is strained by +3.0% and +2.1% in the plane and −1.1% along its normal", "values": {"electron_barrier_eV": 1.62, "hole_barrier_eV": 4.68, "work_of_separation_J_per_m2": 2.58, "shortest_distance_across_A": 1.95, "interface_dipole_eV": 2.32}, "standard_errors": {}, "definitions": {"electron_barrier_eV": "The substrate's conduction edge less the Fermi level.", "hole_barrier_eV": "The Fermi level less the substrate's valence edge.", "work_of_separation_J_per_m2": "The energy to part the interface into two relaxed slabs, with the film still strained.", "shortest_distance_across_A": "The shortest distance between an atom of the substrate and one of the film.", "interface_dipole_eV": "How far joining raises the film's levels against the substrate's, from where a common vacuum level puts them."}, "search": ["the learned potential PET-MAD, with D3's dispersion, relaxed 32 placings of 2 pairs of endings, and has a work of separation of 2.96 J/m² for this one", "YScO₃ ends, before relaxing and in one cell of its face, in O₂, YO at 0.8 Å, Sc₂ at 1.1 Å, YO at 1.4 Å", "Ti₂GaC ends, before relaxing and in one cell of its face, in Ti, C at 1.1 Å, Ti at 2.3 Å"], "other_endings": ["in the same DFT with Ti₂GaC ending in Ga, Ti at 2.2 Å, which ranks 0.99 J/m² behind: electron barrier 2.10 eV, hole barrier 4.21 eV, dipole +1.69 eV and work of separation 1.58 J/m², with a bare work function of 4.58 eV for Ti₂GaC and Ga–O nearest across (its joined cell's furthest atom, of Ga, moved 0.58 Å)"], "bonding": "shortest distance across 1.95 Å (Ti–O, the film's atom first); contacts within 1.17 times their covalent radii and 0.7 Å of both atoms' shortest: Ti–O 14.0 per nm² at 1.95–2.62 Å, Ti–Sc 4.7 per nm² at 3.11–3.35 Å, Ti–Y 2.3 per nm² at 3.12 Å", "structure": {"cell_A": [[5.417, 0.0, 0.0], [0.0, 15.777, 0.0], [0.0, 0.0, 44.8]], "symbols": "O O Y O Sc Sc O Y O O O O Y O Sc Sc O Y O O O O Y O Sc Sc O Y O O O O Y O Sc Sc O Y O O O O Y O Sc Sc O Y O O O O Y O Sc Sc O Y O O O O Y O Sc Sc O Y O O O O Y O Sc Sc O Y O O O O Y O Sc Sc O Y O O O O Y O Sc Sc O Y O O O O Y O Sc Sc O Y O O O O Y O Sc Sc O Y O O O O Y O Sc Sc O Y O O O O Y O Sc Sc O Y O O Ga Ti C Ti Ga Ti C Ti Ga Ti C Ti Ga Ti C Ti Ga Ti C Ti Ga Ti C Ti Ga Ti C Ti Ga Ti C Ti Ga Ti C Ti Ga Ti C Ti Ga Ti C Ti Ga Ti C Ti Ga Ti C Ti Ga Ti C Ti Ga Ti C Ti Ga Ti C Ti Ga Ti C Ti Ga Ti C Ti Ga Ti C Ti Ga Ti C Ti", "substrate_atoms": 140, "positions_from_the_learned_potential_A": [[3.43, 3.81, 6.64], [3.43, 0.14, 6.64], [2.8, 5.92, 7.31], [0.57, 1.97, 7.08], [5.25, 0.12, 7.49], [5.25, 3.83, 7.49], [4.91, 5.92, 7.65], [2.65, 1.98, 7.65], [1.57, 4.49, 8.59], [1.57, 7.35, 8.59], [4.4, 3.44, 9.24], [4.4, 0.51, 9.24], [0.15, 5.92, 9.91], [1.99, 1.97, 9.92], [2.67, 0.02, 10.28], [2.67, 3.92, 10.28], [3.39, 5.92, 10.52], [5.3, 1.97, 10.67], [1.04, 4.48, 11.42], [1.05, 7.35, 11.42], [3.73, 3.41, 12.03], [3.73, 0.53, 12.03], [2.61, 5.92, 12.77], [0.7, 1.97, 12.81], [0.0, 0.0, 13.14], [0.0, 3.94, 13.14], [4.71, 5.92, 13.46], [2.81, 1.97, 13.5], [1.68, 4.48, 14.24], [1.68, 7.36, 14.24], [4.39, 3.41, 14.89], [4.39, 0.53, 14.89], [0.1, 5.92, 15.63], [2.01, 1.97, 15.67], [2.71, 0.0, 15.99], [2.71, 3.94, 15.99], [3.41, 5.92, 16.32], [5.31, 1.97, 16.36], [1.03, 4.48, 17.1], [1.03, 7.36, 17.1], [3.73, 3.41, 17.75], [3.73, 0.53, 17.75], [2.61, 5.92, 18.49], [0.7, 1.97, 18.52], [0.0, 0.0, 18.85], [0.0, 3.94, 18.85], [4.71, 5.92, 19.18], [2.81, 1.97, 19.21], [1.68, 4.48, 19.95], [1.68, 7.36, 19.95], [4.37, 3.41, 20.58], [4.41, 0.5, 20.65], [0.1, 5.91, 21.31], [2.05, 1.95, 21.45], [2.73, 15.74, 21.7], [2.7, 3.96, 21.65], [3.4, 5.92, 22.01], [5.32, 2.0, 22.02], [1.01, 4.48, 22.79], [1.0, 7.36, 22.78], [3.78, 3.42, 23.36], [3.77, 0.38, 23.52], [2.49, 5.92, 24.07], [0.6, 1.93, 24.16], [0.03, 0.0, 24.64], [5.33, 3.98, 24.6], [4.5, 5.92, 25.09], [2.7, 2.02, 24.62], [1.76, 4.3, 25.39], [1.75, 7.53, 25.38], [3.43, 11.7, 6.64], [3.43, 8.03, 6.64], [2.8, 13.81, 7.31], [0.57, 9.86, 7.08], [5.25, 8.0, 7.49], [5.25, 11.72, 7.49], [4.91, 13.81, 7.65], [2.65, 9.86, 7.65], [1.57, 12.38, 8.59], [1.57, 15.23, 8.59], [4.4, 11.32, 9.24], [4.4, 8.39, 9.24], [0.15, 13.81, 9.91], [1.99, 9.86, 9.92], [2.67, 7.91, 10.28], [2.67, 11.81, 10.28], [3.39, 13.81, 10.52], [5.3, 9.86, 10.67], [1.04, 12.37, 11.42], [1.05, 15.24, 11.42], [3.73, 11.3, 12.03], [3.73, 8.42, 12.03], [2.61, 13.8, 12.77], [0.7, 9.86, 12.81], [0.0, 7.89, 13.14], [0.0, 11.83, 13.14], [4.71, 13.8, 13.46], [2.81, 9.86, 13.5], [1.68, 12.36, 14.24], [1.68, 15.24, 14.24], [4.39, 11.3, 14.89], [4.39, 8.42, 14.89], [0.1, 13.8, 15.63], [2.01, 9.86, 15.67], [2.71, 7.89, 15.99], [2.71, 11.83, 15.99], [3.41, 13.8, 16.32], [5.31, 9.86, 16.36], [1.03, 12.36, 17.1], [1.03, 15.24, 17.1], [3.73, 11.3, 17.75], [3.73, 8.42, 17.75], [2.61, 13.8, 18.49], [0.7, 9.86, 18.52], [0.0, 7.89, 18.85], [0.0, 11.83, 18.85], [4.71, 13.8, 19.18], [2.81, 9.86, 19.21], [1.68, 12.36, 19.95], [1.68, 15.24, 19.95], [4.42, 11.34, 20.66], [4.37, 8.43, 20.58], [0.13, 13.81, 21.34], [2.05, 9.89, 21.44], [2.7, 7.87, 21.65], [2.73, 11.87, 21.7], [3.45, 13.81, 22.07], [5.33, 9.82, 22.01], [1.09, 12.44, 22.93], [1.1, 15.17, 22.94], [3.75, 11.48, 23.54], [3.78, 8.42, 23.36], [2.68, 13.8, 24.2], [0.59, 9.91, 24.15], [5.32, 7.86, 24.6], [0.03, 11.83, 24.63], [4.65, 13.81, 25.51], [2.69, 9.82, 24.62], [1.9, 12.22, 25.8], [1.91, 15.41, 25.8], [2.18, 15.39, 38.16], [1.28, 1.19, 36.07], [0.38, 15.39, 34.93], [2.18, 15.39, 33.81], [1.29, 1.19, 31.67], [2.12, 15.35, 29.53], [0.28, 15.35, 28.38], [1.24, 1.07, 27.33], [2.18, 2.77, 38.16], [1.28, 4.35, 36.07], [0.38, 2.77, 34.93], [2.18, 2.77, 33.81], [1.29, 4.35, 31.67], [2.21, 2.73, 29.54], [0.42, 2.71, 28.44], [1.38, 4.22, 27.27], [4.89, 1.19, 38.16], [3.99, 2.77, 36.07], [3.08, 1.19, 34.93], [4.89, 1.19, 33.81], [3.99, 2.77, 31.67], [4.87, 1.13, 29.54], [3.05, 1.14, 28.43], [4.07, 2.68, 27.39], [2.18, 5.93, 38.16], [1.28, 7.5, 36.07], [0.38, 5.92, 34.93], [2.18, 5.93, 33.81], [1.29, 7.5, 31.67], [2.25, 5.93, 29.46], [0.49, 5.93, 28.28], [1.38, 7.63, 27.27], [4.89, 4.35, 38.16], [3.99, 5.92, 36.07], [3.08, 4.35, 34.93], [4.89, 4.35, 33.81], [3.99, 5.93, 31.67], [4.95, 4.35, 29.51], [3.17, 4.34, 28.34], [4.17, 5.93, 27.17], [2.18, 9.08, 38.16], [1.28, 10.66, 36.07], [0.38, 9.08, 34.93], [2.18, 9.08, 33.81], [1.29, 10.66, 31.67], [2.21, 9.12, 29.54], [0.42, 9.14, 28.45], [1.25, 10.78, 27.33], [4.89, 7.5, 38.16], [3.99, 9.08, 36.07], [3.08, 7.5, 34.93], [4.89, 7.5, 33.81], [3.99, 9.08, 31.67], [4.95, 7.5, 29.51], [3.17, 7.52, 28.35], [4.08, 9.17, 27.39], [2.18, 12.24, 38.16], [1.28, 13.81, 36.07], [0.38, 12.24, 34.93], [2.18, 12.24, 33.81], [1.29, 13.81, 31.67], [2.12, 12.27, 29.53], [0.28, 12.28, 28.38], [1.16, 13.81, 27.21], [4.89, 10.66, 38.16], [3.99, 12.24, 36.07], [3.08, 10.66, 34.93], [4.89, 10.66, 33.81], [3.99, 12.24, 31.67], [4.87, 10.72, 29.55], [3.05, 10.71, 28.43], [3.82, 12.25, 27.23], [4.89, 13.81, 38.16], [3.99, 15.39, 36.07], [3.08, 13.81, 34.93], [4.89, 13.81, 33.81], [3.99, 15.39, 31.67], [4.81, 13.81, 29.49], [2.98, 13.81, 28.36], [3.81, 15.38, 27.23]], "relaxed_positions_A": [[3.43, 3.81, 6.64], [3.43, 0.14, 6.64], [2.8, 5.92, 7.31], [0.57, 1.97, 7.08], [5.25, 0.12, 7.49], [5.25, 3.83, 7.49], [4.91, 5.92, 7.65], [2.65, 1.98, 7.65], [1.57, 4.49, 8.59], [1.57, 7.35, 8.59], [4.4, 3.44, 9.24], [4.4, 0.51, 9.24], [0.15, 5.92, 9.91], [1.99, 1.97, 9.92], [2.67, 0.02, 10.28], [2.67, 3.92, 10.28], [3.39, 5.92, 10.52], [5.3, 1.97, 10.67], [1.04, 4.48, 11.42], [1.05, 7.35, 11.42], [3.73, 3.41, 12.03], [3.73, 0.53, 12.03], [2.61, 5.92, 12.77], [0.7, 1.97, 12.81], [0.0, 0.0, 13.14], [0.0, 3.94, 13.14], [4.71, 5.92, 13.46], [2.81, 1.97, 13.5], [1.68, 4.48, 14.24], [1.68, 7.36, 14.24], [4.39, 3.41, 14.89], [4.39, 0.53, 14.89], [0.1, 5.92, 15.63], [2.01, 1.97, 15.67], [2.71, 0.0, 15.99], [2.71, 3.94, 15.99], [3.41, 5.92, 16.32], [5.31, 1.97, 16.36], [1.03, 4.48, 17.1], [1.03, 7.36, 17.1], [3.73, 3.41, 17.75], [3.73, 0.53, 17.75], [2.61, 5.92, 18.49], [0.7, 1.97, 18.52], [0.0, 0.0, 18.85], [0.0, 3.94, 18.85], [4.71, 5.92, 19.18], [2.81, 1.97, 19.21], [1.68, 4.48, 19.95], [1.68, 7.36, 19.95], [4.36, 3.39, 20.55], [4.4, 0.5, 20.62], [0.11, 5.92, 21.32], [2.04, 1.95, 21.42], [2.73, 15.75, 21.73], [2.71, 3.95, 21.67], [3.41, 5.92, 21.98], [5.31, 2.0, 22.05], [1.01, 4.47, 22.76], [1.01, 7.37, 22.76], [3.79, 3.42, 23.36], [3.78, 0.39, 23.51], [2.52, 5.92, 24.09], [0.61, 1.94, 24.15], [0.06, 0.01, 24.65], [5.35, 3.99, 24.6], [4.53, 5.92, 25.05], [2.7, 2.02, 24.68], [1.77, 4.32, 25.38], [1.77, 7.52, 25.38], [3.43, 11.7, 6.64], [3.43, 8.03, 6.64], [2.8, 13.81, 7.31], [0.57, 9.86, 7.08], [5.25, 8.0, 7.49], [5.25, 11.72, 7.49], [4.91, 13.81, 7.65], [2.65, 9.86, 7.65], [1.57, 12.38, 8.59], [1.57, 15.23, 8.59], [4.4, 11.32, 9.24], [4.4, 8.39, 9.24], [0.15, 13.81, 9.91], [1.99, 9.86, 9.92], [2.67, 7.91, 10.28], [2.67, 11.81, 10.28], [3.39, 13.81, 10.52], [5.3, 9.86, 10.67], [1.04, 12.37, 11.42], [1.05, 15.24, 11.42], [3.73, 11.3, 12.03], [3.73, 8.42, 12.03], [2.61, 13.8, 12.77], [0.7, 9.86, 12.81], [0.0, 7.89, 13.14], [0.0, 11.83, 13.14], [4.71, 13.8, 13.46], [2.81, 9.86, 13.5], [1.68, 12.36, 14.24], [1.68, 15.24, 14.24], [4.39, 11.3, 14.89], [4.39, 8.42, 14.89], [0.1, 13.8, 15.63], [2.01, 9.86, 15.67], [2.71, 7.89, 15.99], [2.71, 11.83, 15.99], [3.41, 13.8, 16.32], [5.31, 9.86, 16.36], [1.03, 12.36, 17.1], [1.03, 15.24, 17.1], [3.73, 11.3, 17.75], [3.73, 8.42, 17.75], [2.61, 13.8, 18.49], [0.7, 9.86, 18.52], [0.0, 7.89, 18.85], [0.0, 11.83, 18.85], [4.71, 13.8, 19.18], [2.81, 9.86, 19.21], [1.68, 12.36, 19.95], [1.68, 15.24, 19.95], [4.4, 11.33, 20.62], [4.36, 8.44, 20.55], [0.14, 13.81, 21.36], [2.04, 9.88, 21.42], [2.71, 7.88, 21.67], [2.73, 11.86, 21.73], [3.47, 13.81, 22.07], [5.31, 9.83, 22.05], [1.09, 12.44, 22.91], [1.09, 15.17, 22.91], [3.78, 11.45, 23.52], [3.79, 8.42, 23.36], [2.71, 13.8, 24.26], [0.61, 9.9, 24.15], [5.35, 7.85, 24.6], [0.06, 11.82, 24.65], [4.66, 13.81, 25.5], [2.7, 9.81, 24.68], [1.9, 12.2, 25.79], [1.9, 15.41, 25.79], [2.18, 15.39, 38.2], [1.28, 1.19, 36.1], [0.38, 15.39, 34.97], [2.18, 15.39, 33.84], [1.29, 1.19, 31.71], [2.13, 15.35, 29.57], [0.3, 15.35, 28.41], [1.27, 1.1, 27.37], [2.18, 2.77, 38.2], [1.28, 4.34, 36.1], [0.38, 2.77, 34.97], [2.18, 2.77, 33.84], [1.29, 4.34, 31.71], [2.21, 2.74, 29.59], [0.41, 2.71, 28.48], [1.36, 4.2, 27.29], [4.89, 1.19, 38.2], [3.99, 2.77, 36.1], [3.09, 1.19, 34.97], [4.89, 1.19, 33.84], [4.0, 2.77, 31.71], [4.87, 1.13, 29.58], [3.06, 1.14, 28.48], [4.07, 2.69, 27.41], [2.18, 5.92, 38.2], [1.28, 7.5, 36.1], [0.38, 5.92, 34.97], [2.18, 5.92, 33.84], [1.29, 7.5, 31.71], [2.25, 5.92, 29.47], [0.47, 5.92, 28.3], [1.36, 7.64, 27.29], [4.89, 4.34, 38.2], [3.99, 5.92, 36.1], [3.09, 4.34, 34.97], [4.89, 4.34, 33.84], [4.0, 5.92, 31.71], [4.95, 4.36, 29.54], [3.16, 4.34, 28.37], [4.17, 5.92, 27.17], [2.18, 9.08, 38.2], [1.28, 10.65, 36.1], [0.38, 9.08, 34.97], [2.18, 9.08, 33.84], [1.29, 10.66, 31.71], [2.21, 9.1, 29.59], [0.41, 9.13, 28.48], [1.27, 10.74, 27.37], [4.89, 7.5, 38.2], [3.99, 9.08, 36.1], [3.09, 7.5, 34.97], [4.89, 7.5, 33.84], [4.0, 9.08, 31.71], [4.95, 7.49, 29.54], [3.16, 7.51, 28.37], [4.07, 9.15, 27.41], [2.18, 12.23, 38.2], [1.28, 13.81, 36.1], [0.38, 12.23, 34.97], [2.18, 12.23, 33.84], [1.29, 13.81, 31.71], [2.13, 12.27, 29.57], [0.3, 12.27, 28.41], [1.19, 13.81, 27.26], [4.89, 10.65, 38.2], [3.99, 12.23, 36.1], [3.09, 10.65, 34.97], [4.89, 10.65, 33.84], [4.0, 12.23, 31.71], [4.87, 10.71, 29.58], [3.06, 10.71, 28.48], [3.85, 12.23, 27.28], [4.89, 13.81, 38.2], [3.99, 15.39, 36.1], [3.09, 13.81, 34.97], [4.89, 13.81, 33.84], [4.0, 15.39, 31.71], [4.82, 13.81, 29.53], [3.0, 13.81, 28.38], [3.85, 15.39, 27.28]], "largest_force_eV_per_A": 0.028}, "run_times": ["structure search with the learned potential PET-MAD and D3 (220 atoms): 434 s on 16 vCPUs (AMD EPYC).", "r²SCAN+rVV10 potentials and edges of a bulk crystal in our DFT code (20 atoms): 13 s on 16 vCPUs (AMD EPYC).", "HSE06 band edges of a bulk crystal in our DFT code (20 atoms): 14 s on 60 vCPUs (AMD EPYC).", "r²SCAN+rVV10 relaxation of a slab in our DFT code, 5 runs (80 to 220 atoms): 35 to 1,330 s each on 16 vCPUs (AMD EPYC).", "r²SCAN+rVV10 single point of a slab in our DFT code, 2 runs (220 atoms): 273 to 331 s each on 60 vCPUs (AMD EPYC, Intel Xeon).", "r²SCAN+rVV10 single point of a slab in our DFT code, 3 runs (80 to 140 atoms): 29 to 111 s each on 16 vCPUs (AMD EPYC)."]}